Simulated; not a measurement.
{"property": "binding of a point defect to a dislocation", "host": "Ta", "host_structure": "bcc", "dislocation": "1/2⟨111⟩ 71° mixed dislocation", "burgers_vector": "1/2⟨111⟩, 2.84 Å long", "line": "⟨111⟩", "glide_plane": "{110}", "defect": "Sc in place of Ta", "series": ["Substitutes for Ta, and its vacancy, at the 1/2⟨111⟩ 71° mixed dislocation in Ta, by defect", "Sc in place of Ta at the dislocations of Ta, by dislocation", "Substitutional Sc at the 1/2⟨111⟩ 71° mixed dislocation in bcc elements, by host"], "definition": "The defect's energy in the perfect crystal less that at its best place found at the core, each over the same cell without it, so that a positive value means attraction. The defect is defined by the atoms added and removed, and may take any shape.", "cell": "A periodic cell of 414 atoms, 8.5 Å long along the line, has two straight dislocations of opposite sign. Each lies 19 Å from the nearest other, and the cell was strained to cancel its mean normal stresses across the line, which leaves shear stresses of up to 0.2 GPa. One dislocation takes the defect.", "method": "Plane-wave PAW DFT in our DFT code, at 0 K, with no vibrations or spin–orbit coupling. Every run has a cutoff of 330 eV (the middle of its fade, and below the program's default for many elements), with our DFT code's larger frozen core for Ta, and Gaussian smearing of 0.25 eV. PBEsol relaxed the structures, at its own lattice. The values in r²SCAN and RPBE are single points on those, scaled to each one's own volume. Each supercell's energy follows our DFT code's search for lower electronic states, magnetic ones included. The reference is a perfect supercell of 216 atoms with the same length along the line. Forces are under 0.02 eV/Å, with the atoms over 11 Å across the line from the defect held, on a 1×1×2 k-mesh that is shifted by a quarter step. Half-shifted meshes of 2×2×7 and 3×3×7 in the two cells, run from the same moments with no new search, change PBEsol's binding by +0.00 eV, which is added to each method's value. They also decide between places within 0.08 eV.", "search": "At the core the learned potential PET-MAD made 33 relaxations, from unlike sites and from random leaps. DFT relaxed 5 structures: the lowest of those and some sites picked for their strain or bonding. The perfect crystal was searched likewise, with 1 in DFT.", "known_errors": "This kind of calculation narrowly missed its check against measurements. r²SCAN gave 9 of 13 bindings within a factor of 1.5 (median error 18%), while H in Al, N in Fe, O in Ta and Ag in Al were 36 to 70% too weak. Differences between like cases had 13 of 16 signs right, but a median error of 53%, where 50% was allowed. That covers only the hosts Al, Fe, Ni, Cu, Ag, Ta and W. In a test with embedded-atom potentials, this cell bound a vacancy 14% more strongly in W and 15% more strongly in Fe than a cell over twice as wide. In 5 DFT repeats, a line at least half as long again changed the binding by 0.015 eV (3%) on average. In 11 random cases, a search twice as wide and from another seed changed none by over 0.03 eV (3%). On nine bindings in Al, Cu, Mo and W, eight of them in smaller cells, r²SCAN in VASP differed by 0.012 eV (2%) on average, and by at most 0.035 eV (9%). On 27 in Al, Nb and Ta it differed by 0.029 eV (4%) on average, and most for Fe, whose moments differed too: by 0.12 eV (14%) in Ta, and by 0.23 eV in Nb, where our DFT code found no binding. In 58 tests of r²SCAN, PBEsol and RPBE on small cells, these settings gave forces within 0.5% of those at 600 eV with the default cores.", "binding_energy_eV": {"PBEsol": 0.59, "r²SCAN": 0.58, "RPBE": 0.57}, "agreement": "All find attraction. They span 0.02 eV, or 3% of their mean size.", "by_place": {"about": "PBEsol's binding at each unlike place that it relaxed, on the relaxations' mesh, plus the finer meshes' change of the best place's binding. So the other rows can be 0.1 eV off.", "columns": ["x from the core's middle (Å)", "y", "the clean site's volume (% over the crystal's)", "nearest atoms", "binding (eV)"], "rows": [[-1.4, 1.9, 9.8, "14 Ta at 2.88–3.55 Å", 0.59], [-4.3, 2.0, 4.0, "13 Ta at 2.85–3.47 Å", 0.32], [1.2, -0.6, -4.3, "11 Ta at 2.62–3.24 Å", 0.1], [-1.2, -0.6, -4.4, "11 Ta at 2.62–3.25 Å", 0.1], [-2.6, -12.3, -0.2, "14 Ta at 2.88–3.29 Å", 0.01, "between the dislocations"]]}, "structures_in_PBEsol": {"about": "Of the main states. Atoms are given in Å from the guest, with z along the line, and at the core y normal to {110}. The crystal's nearest neighbours are 2.84 Å apart. A Löwdin charge depends on its basis, and suits only a comparison of the two places.", "clean_core": {"atoms_unlike_the_crystal's_by_common_neighbour_analysis_in_2.84_ang_of_line": {"other": 4}}, "at_the_core": {"ang_from_the_core's_middle": 2.3, "side": "away from the extra half-plane (stretched)", "clean_site's_Voronoi_volume_percent_over_the_crystal's": 9.8, "nearest_atoms": "14 Ta at 2.88–3.55 Å", "ang_off_its_site": 0.11, "host_atoms_that_moved_over_0.3_bonds": 0, "Lowdin_charge_e": 0.35, "moment_added_to_the_cell_muB": 0.0, "atoms": ["Sc 0.00 0.00 0.00", "Ta 1.47 2.33 -0.84", "Ta 0.17 -2.53 -1.38", "Ta -0.04 -0.03 2.92", "Ta -1.44 2.35 0.97", "Ta -0.12 -0.03 -2.94", "Ta 0.18 -2.54 1.49", "Ta -3.06 0.14 -1.06", "Ta -2.26 -2.32 0.59", "Ta -1.41 2.30 -1.90", "Ta 3.07 0.03 1.22", "Ta 1.42 2.26 2.01", "Ta 3.02 0.02 -1.64", "Ta -3.03 0.14 1.79", "Ta 2.55 -2.45 -0.31", "Ta -2.25 -2.30 -2.25"]}, "in_the_perfect_crystal": {"nearest_atoms": "14 Ta at 2.89–3.28 Å", "ang_off_its_site": 0.0, "host_atoms_that_moved_over_0.3_bonds": 0, "Lowdin_charge_e": 0.31, "moment_added_to_the_cell_muB": 0.0, "atoms": ["Sc 0.00 0.00 0.00", "Ta 0.00 0.00 -2.89", "Ta 0.00 0.00 2.89", "Ta 1.37 -2.37 -0.97", "Ta -1.37 2.37 0.97", "Ta -2.74 0.00 -0.96", "Ta 2.74 0.00 0.96", "Ta -1.37 -2.37 0.97", "Ta 1.37 2.37 -0.97", "Ta -1.34 -2.32 -1.89", "Ta 1.34 2.32 1.89", "Ta 1.34 -2.32 1.89", "Ta -1.34 2.32 -1.89", "Ta -2.68 0.00 1.89", "Ta 2.68 0.00 -1.89"]}}, "run_times": ["PBEsol relaxation of the host alone in the dipole's cell, with a search for lower electronic states, in our DFT code (414 atoms): 94 s on one H200.", "a search of a defect's sites and shapes, with the learned potential PET-MAD, 2 runs (216 to 414 atoms): 83 to 138 s each on 16 vCPUs (AMD EPYC).", "PBEsol relaxation of the defect in the dipole's cell, with a search for lower electronic states, in our DFT code, 5 runs (414 atoms): 85 to 95 s each on one H100.", "PBEsol single point of the host alone in the dipole's cell, on a finer mesh, in our DFT code (414 atoms): 33 s on one H200.", "PBEsol single point of the defect in the dipole's cell, on a finer mesh, in our DFT code (414 atoms): 32 s on one H100.", "r²SCAN single point of the defect in the dipole's cell, with a search for lower electronic states, in our DFT code (414 atoms): 135 s on one H100.", "r²SCAN single point of the host alone in the dipole's cell, with a search for lower electronic states, in our DFT code (414 atoms): 128 s on one H100.", "RPBE single point of the defect in the dipole's cell, with a search for lower electronic states, in our DFT code (414 atoms): 71 s on one H100.", "RPBE single point of the host alone in the dipole's cell, with a search for lower electronic states, in our DFT code (414 atoms): 69 s on one H200.", "PBEsol relaxation of the host alone in the perfect supercell, with a search for lower electronic states, in our DFT code (216 atoms): 680 s on 16 vCPUs (AMD EPYC).", "PBEsol relaxation of the defect in the perfect supercell, with a search for lower electronic states, in our DFT code (216 atoms): 28 s on one H100.", "PBEsol single point of the host alone in the perfect supercell, on a finer mesh, in our DFT code (216 atoms): 20 s on one H200.", "PBEsol single point of the defect in the perfect supercell, on a finer mesh, in our DFT code (216 atoms): 20 s on one H100.", "r²SCAN single point of the defect in the perfect supercell, with a search for lower electronic states, in our DFT code (216 atoms): 40 s on one H100.", "r²SCAN single point of the host alone in the perfect supercell, with a search for lower electronic states, in our DFT code (216 atoms): 1,587 s on 16 vCPUs (AMD EPYC).", "RPBE single point of the defect in the perfect supercell, with a search for lower electronic states, in our DFT code (216 atoms): 25 s on one H100.", "RPBE single point of the host alone in the perfect supercell, with a search for lower electronic states, in our DFT code (216 atoms): 688 s on 16 vCPUs (AMD EPYC)."]}